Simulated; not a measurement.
{"title": "A radical breaks one of a surface atom's bonds (the etchant: H; the surface: diamond(111), with one F on each top C atom; the site: 1; the bond: to *C (a back bond); the atom's end groups: F₃; the atom's bonds to the solid: 1; the atom that the radical attacks: the reacting one; the earlier steps: 2 × F₂)", "sort": "a radical breaks one of a surface atom's bonds", "series": [{"series": "A radical breaks one of a surface atom's bonds (the surface: diamond(111), with one F on each top C atom; the site: 1; the bond: to *C (a back bond); the atom's end groups: F₃; the atom's bonds to the solid: 1; the atom that the radical attacks: the reacting one; the earlier steps: 2 × F₂)", "what_changes": "the etchant", "here": "H"}, {"series": "A radical breaks one of a surface atom's bonds (the etchant: H; the atom's end groups: F₃; the atom's bonds to the solid: 1; the atom that the radical attacks: the reacting one; the earlier steps: 2 × F₂; the kind of bond: one to the solid)", "what_changes": "the surface and its site", "here": "diamond(111), with one F on each top C atom; site 1; (*C)CF₃; bond to *C (a back bond)"}, {"series": "A radical breaks one of a surface atom's bonds (the etchant: H; the surface: diamond(111), with one F on each top C atom; the site: 1; the atom's end groups at first: F; the atom that the radical attacks: the reacting one; the kind of bond: one to the solid; the earlier steps' gas: F₂)", "what_changes": "the number of earlier steps on that atom", "here": "2, (*C)CF₃, bond to *C (a back bond)"}], "method": "The structures were to be converged with r²SCAN+rVV10 on a slab, in VASP 6.6.1, after any search for them with a learned potential.", "no_result": "The potential found no product of an earlier step that holds together. ", "run_times": ["r²SCAN+rVV10 relaxation in VASP, with the learned potential PET-MAD choosing the steps (128 atoms): 2,823 s on 32 vCPUs (AMD EPYC).", "r²SCAN+rVV10 single point in VASP, after a rough start in RPBE (128 atoms): 578 s on 32 vCPUs (AMD EPYC).", "search for the lowest product with the learned potential PET-MAD and D3(BJ) (130 atoms): 347 s on 16 vCPUs (AMD EPYC)."]}